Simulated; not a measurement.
{"material": "P-3m1 Er₂O₂Se(01-11) on P2₁/m ZrS₃(001)", "family": "junctions of semiconductors and insulators", "design": {"substrate": "ZrS3", "film": "Er2O2Se", "fit": 1}, "method": "One abrupt interface between two stoichiometric slabs in vacuum, at 0 K, with the film strained to the substrate. Indices are on the axes of each space group's standard setting. Each crystal was relaxed beforehand in r²SCAN+rVV10 in VASP. The learned potential PET-MAD ranked its faces and endings, and with D3 chose the arrangement, and but for magnetic metals and some other magnets set the film's thinning and inner displacements and each slab's far face, which DFT holds as they are. r²SCAN+rVV10 in our DFT code (PAW, 480 eV, dipole correction) relaxed up to 6 Å on each side of the interface, and the same atoms of each slab alone, for up to three pairs of endings. The values are those of the pair with the highest work of separation less the cost of its two cuts, which is the potential's less what the bare slabs gain in DFT. Band edges are those of the unstrained bulk crystals in HSE06, plus any spin–orbit shift from r²SCAN in VASP, lined up by the atoms' potentials in each slab's middle, and followed to the interface along any field there.", "check_against_measurements": {"summary": "The valence offsets were compared with published measurements on 103 pairs, whatever face was measured, and the conduction offsets on 40, many of them derived from measured gaps. They were 0.91 and 0.93 eV off (root mean square). Half of the valence offsets were within 0.38 eV, but 19 missed by over 1 eV, and the worst by 3.9 eV. Sorted afterwards, those with a face that is said to be made neutral by a partly filled plane, or with a warning of a field, did no better than predicting no change, and those with a gap of over 6 eV were about 1.2 eV off. The work and the dipole are unchecked. About a fifth of the library was added after this comparison: most of its magnets, ordered alloys and semimetals, every crystal of over 24 atoms, and those with Pr, Nd or a noble gas.", "properties": {"valence offset": {"bar": "missed, with a mean error in a change of 0.92 eV, against a bar of 0.35 and 1.76 for predicting no change", "least_change_taken_as_resolved": "0.95 eV"}, "conduction offset": {"bar": "missed, with a mean error in a change of 0.70 eV, against a bar of 0.35 and 1.42 for predicting no change", "least_change_taken_as_resolved": "0.95 eV"}}}, "known_limit": "Where our DFT code holds a lanthanide's 4f shell in the core, it uses pslibrary's PAW files with an added f projector. That projector was set by agreement with VASP, so a repeat in VASP isn't wholly independent.", "warnings": ["The 4f electrons of Er are held in the core, as for a trivalent atom, by pslibrary's PAW files with an added f projector that was set by agreement with VASP.", "Nothing tests how far the two crystals would react in time, or whether this interface could be grown. Other faces, endings or oxygen contents can give very different values."], "substrate": {"formula": "ZrS3", "space_group": "P2_1/m", "lattice_lengths_A": [5.143, 3.637, 9.022], "face": "(001)", "cells_in_the_ending": 1, "outer_planes_before_relaxing": "S₂, Zr at 1.6 Å, S at 2.5 Å", "on_the_relaxed_bare_face": "each element's outermost atom lies at a depth of 0.0 Å for S and 1.6 Å for Zr", "hse06_gap_eV": 1.97, "r2scan_rvv10_gap_without_spin_orbit_coupling_eV": 1.43, "spin_orbit_coupling_included": true, "bare_ionisation_energy_eV": 6.6, "bare_electron_affinity_eV": 4.64}, "film": {"formula": "Er2O2Se", "space_group": "P-3m1", "lattice_lengths_A": [3.767, 3.767, 6.712], "face": "(01-11)", "cells_in_the_ending": 1, "outer_planes_before_relaxing": "O, Er₂Se at 0.9 Å, O at 1.7 Å, O at 2.9 Å", "on_the_relaxed_bare_face": "each element's outermost atom lies at a depth of 0.0 Å for O, 0.5 Å for Se and 0.6 Å for Er", "note": "The lattice lengths are the unstrained crystal's, and the bare levels the strained film's.", "hse06_gap_eV": 2.97, "r2scan_rvv10_gap_without_spin_orbit_coupling_eV": 2.5, "spin_orbit_coupling_included": true, "bare_ionisation_energy_eV": 5.33, "bare_electron_affinity_eV": 2.35}, "fit": "2 cells of Er₂O₂Se(01-11) on 3 of ZrS₃(001), with [2-1-10] along [010], in 56.1 Å² and 142 atoms; the film is strained by +3.4% and −3.5% in the plane and +0.4% along its normal", "values": {"valence_offset_eV": 1.38, "conduction_offset_eV": 2.39, "work_of_separation_J_per_m2": 0.36, "shortest_distance_across_A": 3.05, "interface_dipole_eV": 0.1, "alignment": "staggered (type II), with the lower conduction edge in ZrS₃ and the higher valence edge in Er₂O₂Se"}, "standard_errors": {}, "definitions": {"valence_offset_eV": "The film's valence edge less the substrate's.", "conduction_offset_eV": "The film's conduction edge less the substrate's.", "work_of_separation_J_per_m2": "The energy to part the interface into two relaxed slabs, with the film still strained.", "shortest_distance_across_A": "The shortest distance between an atom of the substrate and one of the film.", "interface_dipole_eV": "How far joining raises the film's levels against the substrate's, from where a common vacuum level puts them."}, "search": ["the learned potential PET-MAD, with D3's dispersion, relaxed 32 placings, and has a work of separation of 0.47 J/m² for this one", "ZrS₃ ends, before relaxing and in one cell of its face, in S₂, Zr at 1.6 Å, S at 2.5 Å", "Er₂O₂Se ends, before relaxing and in one cell of its face, in O, Er₂Se at 0.9 Å, O at 1.7 Å, O at 2.9 Å", "the potential has no spin, and was given Y in place of Er"], "other_endings": [], "bonding": "shortest distance across 3.05 Å (O–S, the film's atom first); contacts within 1.17 times their covalent radii and 0.7 Å of both atoms' shortest: Er–S 3.6 per nm² at 3.28–3.37 Å", "structure": {"cell_A": [[3.637, 0.0, 0.0], [0.0, 15.429, 0.0], [0.0, 0.0, 60.48]], "symbols": "S S Zr S S Zr S S S S Zr S S Zr S S S S Zr S S Zr S S S S Zr S S Zr S S S S Zr S S Zr S S S S Zr S S Zr S S S S Zr S S Zr S S S S Zr S S Zr S S S S Zr S S Zr S S O Er Se Er O O Er Se Er O O Er Se Er O O Er Se Er O O Er Se Er O O Er Se Er O O Er Se Er O O Er Se Er O O Er Se Er O O Er Se Er O O Er Se Er O O Er Se Er O O Er Se Er O O Er Se Er O", "substrate_atoms": 72, "positions_from_the_learned_potential_A": [[0.91, 5.06, 7.33], [0.9, 1.98, 7.34], [2.73, 0.95, 8.91], [2.73, 3.52, 9.82], [0.91, 0.94, 10.77], [0.91, 3.52, 11.69], [2.73, 2.47, 13.25], [2.73, 4.54, 13.27], [0.91, 1.09, 16.29], [0.91, 3.15, 16.31], [2.73, 2.11, 17.86], [2.73, 4.68, 18.76], [0.91, 2.11, 19.73], [0.91, 4.68, 20.63], [2.73, 3.64, 22.19], [2.73, 0.56, 22.21], [0.91, 2.25, 25.23], [0.91, 4.31, 25.25], [2.73, 3.27, 26.81], [2.78, 0.7, 27.74], [0.91, 3.26, 28.67], [0.97, 0.71, 29.59], [2.63, 4.74, 31.02], [2.8, 1.74, 31.21], [0.91, 10.2, 7.33], [0.9, 7.12, 7.34], [2.73, 6.09, 8.91], [2.73, 8.66, 9.82], [0.91, 6.08, 10.77], [0.91, 8.66, 11.69], [2.73, 7.62, 13.25], [2.73, 9.68, 13.27], [0.91, 6.23, 16.29], [0.91, 8.29, 16.31], [2.73, 7.25, 17.86], [2.73, 9.82, 18.76], [0.91, 7.25, 19.73], [0.91, 9.82, 20.63], [2.73, 8.78, 22.19], [2.73, 5.7, 22.21], [0.91, 7.39, 25.23], [0.91, 9.46, 25.25], [2.73, 8.42, 26.81], [2.67, 5.85, 27.69], [0.9, 8.42, 28.7], [0.83, 5.84, 29.54], [2.76, 10.05, 31.32], [2.59, 6.81, 31.19], [0.91, 15.34, 7.33], [0.9, 12.26, 7.34], [2.73, 11.23, 8.91], [2.73, 13.8, 9.82], [0.91, 11.23, 10.77], [0.91, 13.8, 11.69], [2.73, 12.76, 13.25], [2.73, 14.82, 13.27], [0.91, 11.37, 16.29], [0.91, 13.43, 16.31], [2.73, 12.39, 17.86], [2.73, 14.97, 18.76], [0.91, 12.39, 19.73], [0.91, 14.97, 20.63], [2.73, 13.93, 22.19], [2.73, 10.85, 22.21], [0.91, 12.54, 25.23], [0.91, 14.6, 25.25], [2.73, 13.56, 26.81], [2.75, 10.98, 27.74], [0.93, 13.56, 28.68], [0.93, 10.99, 29.59], [2.84, 15.1, 31.18], [2.75, 12.1, 31.05], [3.42, 7.93, 53.15], [1.6, 8.97, 52.51], [3.42, 11.39, 52.61], [3.42, 5.94, 52.15], [1.6, 6.93, 51.38], [1.6, 9.49, 50.3], [3.42, 10.54, 49.53], [3.42, 5.11, 49.36], [1.6, 7.43, 49.22], [3.42, 8.47, 48.48], [3.42, 10.97, 47.24], [1.6, 12.02, 46.48], [1.6, 6.58, 46.38], [3.42, 8.86, 46.27], [1.6, 9.91, 45.5], [1.6, 12.45, 44.3], [1.6, 5.78, 43.54], [3.42, 8.06, 43.43], [1.6, 10.34, 43.32], [3.42, 11.38, 42.56], [1.6, 6.21, 41.35], [3.42, 7.25, 40.59], [1.6, 9.53, 40.48], [3.42, 11.81, 40.38], [3.42, 5.14, 39.61], [3.44, 7.65, 38.38], [1.62, 8.69, 37.61], [3.42, 10.99, 37.49], [3.44, 5.58, 37.32], [1.62, 6.63, 36.56], [1.64, 9.19, 35.45], [3.45, 10.14, 34.62], [1.57, 12.46, 34.36], [1.67, 7.1, 34.33], [3.49, 8.12, 33.78], [1.6, 0.22, 53.15], [3.42, 1.25, 52.51], [1.6, 3.67, 52.61], [1.6, 13.66, 52.15], [3.42, 14.65, 51.38], [3.42, 1.78, 50.3], [1.6, 2.82, 49.53], [1.6, 12.83, 49.36], [3.42, 15.15, 49.22], [1.6, 0.76, 48.48], [1.6, 3.26, 47.24], [3.42, 4.3, 46.48], [3.42, 14.3, 46.38], [1.6, 1.15, 46.27], [3.42, 2.19, 45.5], [3.42, 4.73, 44.3], [3.42, 13.49, 43.54], [1.6, 0.34, 43.43], [3.42, 2.62, 43.32], [1.6, 3.67, 42.56], [3.42, 13.92, 41.35], [1.6, 14.96, 40.59], [3.42, 1.82, 40.48], [1.6, 4.1, 40.38], [1.6, 12.86, 39.61], [1.59, 15.35, 38.39], [3.4, 0.96, 37.63], [1.6, 3.28, 37.52], [1.58, 13.28, 37.32], [3.4, 14.34, 36.58], [3.38, 1.47, 35.49], [1.57, 2.43, 34.69], [3.45, 4.71, 34.39], [3.36, 14.83, 34.35], [1.53, 0.43, 33.8]], "relaxed_positions_A": [[0.91, 5.06, 7.33], [0.9, 1.98, 7.34], [2.73, 0.95, 8.91], [2.73, 3.52, 9.82], [0.91, 0.94, 10.77], [0.91, 3.52, 11.69], [2.73, 2.47, 13.25], [2.73, 4.54, 13.27], [0.91, 1.09, 16.29], [0.91, 3.15, 16.31], [2.73, 2.11, 17.86], [2.73, 4.68, 18.76], [0.91, 2.11, 19.73], [0.91, 4.68, 20.63], [2.73, 3.64, 22.19], [2.73, 0.56, 22.21], [0.91, 2.25, 25.23], [0.91, 4.31, 25.25], [2.73, 3.27, 26.81], [2.76, 0.7, 27.73], [0.9, 3.26, 28.67], [0.96, 0.71, 29.59], [2.64, 4.75, 31.03], [2.78, 1.74, 31.19], [0.91, 10.2, 7.33], [0.9, 7.12, 7.34], [2.73, 6.09, 8.91], [2.73, 8.66, 9.82], [0.91, 6.08, 10.77], [0.91, 8.66, 11.69], [2.73, 7.62, 13.25], [2.73, 9.68, 13.27], [0.91, 6.23, 16.29], [0.91, 8.29, 16.31], [2.73, 7.25, 17.86], [2.73, 9.82, 18.76], [0.91, 7.25, 19.73], [0.91, 9.82, 20.63], [2.73, 8.78, 22.19], [2.73, 5.7, 22.21], [0.91, 7.39, 25.23], [0.91, 9.46, 25.25], [2.73, 8.42, 26.81], [2.68, 5.85, 27.68], [0.9, 8.42, 28.7], [0.84, 5.84, 29.55], [2.77, 10.05, 31.31], [2.6, 6.81, 31.19], [0.91, 15.34, 7.33], [0.9, 12.26, 7.34], [2.73, 11.23, 8.91], [2.73, 13.8, 9.82], [0.91, 11.23, 10.77], [0.91, 13.8, 11.69], [2.73, 12.76, 13.25], [2.73, 14.82, 13.27], [0.91, 11.37, 16.29], [0.91, 13.43, 16.31], [2.73, 12.39, 17.86], [2.73, 14.97, 18.76], [0.91, 12.39, 19.73], [0.91, 14.97, 20.63], [2.73, 13.93, 22.19], [2.73, 10.85, 22.21], [0.91, 12.54, 25.23], [0.91, 14.6, 25.25], [2.73, 13.56, 26.81], [2.74, 10.98, 27.71], [0.92, 13.56, 28.68], [0.93, 10.98, 29.59], [2.82, 15.1, 31.18], [2.74, 12.1, 31.04], [3.43, 7.93, 53.06], [1.61, 8.97, 52.42], [3.43, 11.39, 52.52], [3.42, 5.94, 52.07], [1.61, 6.93, 51.29], [1.61, 9.49, 50.22], [3.43, 10.54, 49.44], [3.43, 5.11, 49.27], [1.61, 7.43, 49.14], [3.43, 8.47, 48.39], [3.43, 10.97, 47.16], [1.61, 12.02, 46.39], [1.61, 6.58, 46.29], [3.43, 8.86, 46.18], [1.61, 9.91, 45.42], [1.61, 12.45, 44.21], [1.61, 5.78, 43.45], [3.43, 8.06, 43.34], [1.61, 10.34, 43.23], [3.43, 11.38, 42.47], [1.61, 6.21, 41.26], [3.43, 7.25, 40.5], [1.61, 9.53, 40.4], [3.43, 11.81, 40.29], [3.43, 5.14, 39.52], [3.44, 7.65, 38.33], [1.62, 8.67, 37.61], [3.43, 11.0, 37.46], [3.44, 5.59, 37.3], [1.62, 6.62, 36.57], [1.64, 9.18, 35.49], [3.45, 10.13, 34.72], [1.57, 12.44, 34.31], [1.66, 7.14, 34.41], [3.49, 8.14, 33.85], [1.61, 0.22, 53.06], [3.43, 1.25, 52.42], [1.61, 3.67, 52.52], [1.61, 13.66, 52.07], [3.43, 14.65, 51.29], [3.43, 1.78, 50.22], [1.61, 2.82, 49.44], [1.61, 12.83, 49.27], [3.42, 15.15, 49.14], [1.61, 0.76, 48.39], [1.61, 3.26, 47.16], [3.43, 4.3, 46.39], [3.43, 14.3, 46.29], [1.61, 1.15, 46.18], [3.43, 2.19, 45.42], [3.43, 4.73, 44.21], [3.43, 13.49, 43.45], [1.61, 0.34, 43.34], [3.43, 2.62, 43.23], [1.61, 3.67, 42.47], [3.43, 13.92, 41.26], [1.61, 14.96, 40.5], [3.43, 1.82, 40.4], [1.61, 4.1, 40.29], [1.61, 12.86, 39.52], [1.6, 15.36, 38.33], [3.41, 0.95, 37.61], [1.6, 3.29, 37.47], [1.6, 13.3, 37.3], [3.41, 14.33, 36.57], [3.39, 1.46, 35.5], [1.58, 2.43, 34.75], [3.46, 4.71, 34.34], [3.38, 14.86, 34.4], [1.55, 0.44, 33.84]], "largest_force_eV_per_A": 0.011}, "run_times": ["structure search with the learned potential PET-MAD and D3 (142 atoms): 195 s on 16 vCPUs (AMD EPYC).", "r²SCAN+rVV10 potentials and edges of a bulk crystal in our DFT code, 2 runs (5 to 8 atoms): 4 to 8 s each on 16 vCPUs (AMD EPYC).", "HSE06 band edges of a bulk crystal in our DFT code (8 atoms): 9 s on 16 vCPUs (AMD EPYC).", "HSE06 band edges of a bulk crystal in our DFT code (5 atoms): 28 s on 16 vCPUs (AMD EPYC).", "r²SCAN+rVV10 relaxation of a slab in our DFT code, 3 runs (70 to 142 atoms): 72 to 670 s each on 16 vCPUs (AMD EPYC).", "r²SCAN+rVV10 single point of a slab in our DFT code, 3 runs (70 to 142 atoms): 21 to 258 s each on 16 vCPUs (AMD EPYC)."]}